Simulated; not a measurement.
{"property": "local vibrational modes of a defect", "host": "Hf₀.₅Zr₀.₅O₂ in hafnia's polar orthorhombic form, with Hf and Zr in alternate (001) planes", "formula": "HfZrO4", "defect": "Ta on a site of Hf paired with an interstitial H", "symbol": "Ta_Hf–H_i", "charge": "-2", "space_group_of_the_host": "Pc", "series": ["Local modes of an interstitial H paired with another defect, in Hf₀.₅Zr₀.₅O₂ in hafnia's polar orthorhombic form, with Hf and Zr in alternate (001) planes", "Local modes of Ta_Hf–H_i in Hf₀.₅Zr₀.₅O₂ in hafnia's polar orthorhombic form, with Hf and Zr in alternate (001) planes, by charge", "Local modes of Ta_Hf–H_i(-2) across hosts"], "method": "Every value is calculated by DFT, and not measured, in the plane-wave PAW program VASP 6.6.1, and is in the meta-GGA r²SCAN unless it's under another method's name. The cell has 96 sites, on the lattice of r²SCAN in our DFT code, with one mean-value k-point, a cutoff of 500 eV and the PAW files H_GW, Hf_sv_GW, O_GW_new, Ta_sv_GW and Zr_sv_GW. Its charge has a uniform background, and its forces no correction for that. Each run began with a rough one in PBEsol, from neutral atoms, whose mismatch in charge can set off a BRMIX warning there. The form and spin that it starts from were the lowest at this charge in HSE06, in a search of many sites, shapes and spins in our DFT code, on an earlier build, in which this charge is stable for some Fermi levels. That leaves out states whose carrier spreads into the host's bands. Such a search misses a lower form in about 4% of cases. r²SCAN relaxed that start, and moved the light atom (H#1) by ±0.02 Å along three axes. The other force constants began as the perfect supercell's in r²SCAN, with guessed springs for new bonds. Those that a local mode needs were then calculated, by further moves along it, until at least 95% of it lay along calculated moves. That analysis is by our own code. To compare methods, the screened hybrid HSE06 and the GGAs PBEsol and RPBE were each set to relax the defect in that cell, and to move it there along the highest of those modes, up to three (only the highest of a degenerate set), allowing for a small change in their shape. All keep that one lattice. Each method's own would change its values. There is no dispersion term, spin–orbit coupling, temperature or zero-point expansion of the lattice.", "lab_check": "For modes of H, r²SCAN passed a check against 43 measured lines, mostly stretches, in Si, Ge, III–V and II–VI compounds and oxides. Taking the anharmonic fundamental where one is given, it was 3.3% off on average and 12% at worst, and its changes between defects in one host were 15% off, with the right sign in all 61 that were over 3%. Ten of those stretches have only a harmonic value, which was 5% too high on average. With the same anharmonic shifts, HSE06 was about 4% off (mostly too high), PBEsol 6% (mostly too low) and RPBE 3%. Over both H and heavier atoms, 45 isotope shifts were 4.6% off. Most of the measured lines were read in abstracts, reviews and tables, and no mode in a gap of the host's bands was among them.", "known_error": "In 95 defects in oxides, nitrides and other crystals with wide gaps, a cell of about twice this size changed local modes by 0.5% on average and 2.6% at most, but for one that relaxed otherwise. A 2×2×2 k-mesh changed those of about 120 defects by 0.2% on average and 3% at most. Harder PAW files at 950 eV changed 115 defects' modes by 0.5% on average and 7% at most. Moving every atom changed three defects' by at most 0.2%. A mode near a band's edge can count as local in one cell and not in another, and one can be missed if it's weakly localised, above all in a gap, or if it lies mostly on a displaced neighbour. Under 1,000 cm⁻¹ HSE06's values, which come from its forces, are now and then rough. ", "definitions": "A local mode here lies outside the perfect crystal's phonon bands (over 1% above their top, or in a gap and 2.5% clear of them), and has at least 30% of its kinetic energy on the light atoms and their neighbours. The defect's other atoms may have modes of their own, which are given apart, and only where they were calculated and lie over 2% above the bands. The point group is that of the atoms within about 3 Å of the defect, to 0.05 Å. Modes that it makes degenerate are given as one, at their mean, since the cell's shape and its k-points can split them, and can lower the point group too. Wavenumbers are harmonic unless they're called anharmonic, and are for each element's commonest isotope. Whether a mode shows in infrared absorption or Raman scattering isn't calculated. A light atom's force constants and own wavenumbers are with every other atom held, along its three principal axes, and aren't lines of a spectrum. Its quartiles are those of the wavenumbers among which its kinetic energy along that axis is shared once all atoms move. Inside the host's bands these are rough, since they rest mostly on the perfect crystal's force constants, and are no sharp lines. A small v is a vacancy.", "structure_in_r²SCAN": {"shape": "One Ta lies 0.53 Å from a 7-fold site of Hf, with 1 H at 1.79 Å and 6 O at 2.06 to 2.25 Å. One H lies between the sites, with 1 Ta at 1.79 Å, 4 O at 2.09 to 2.23 Å, 1 Hf at 2.10 Å and 1 Zr at 2.15 Å. Those two atoms are 1.79 Å apart. Of the host's other atoms, these have drawn together: O–Hf from 3.44 to 2.77 Å.", "point_group": "C1", "atoms_Å": {"H#1": "0.000 0.000 0.000", "Ta#2": "-0.249 -1.715 -0.451", "O#3": "0.699 1.882 0.581", "Hf#4": "1.915 0.623 -0.600", "O#5": "-0.328 -1.299 1.646", "Zr#6": "-0.913 0.684 1.822", "O#7": "1.008 -0.800 -1.797", "O#8": "-1.584 -0.432 -1.503"}, "largest_force_left_eV/Å": 0.004}, "electrons_in_r²SCAN": {"net_spin_μB": 0, "least_gap_within_one_spin_at_the_k_point_eV": 1.27, "energies_of_other_net_spins_above_it_unrelaxed_eV": {"2 μB": 0.7}}, "top_of_the_host's_phonon_bands_in_r²SCAN": "784 cm⁻¹, from the force constants of a perfect cell of 144 sites. Those lack the long-range field of the longest longitudinal optical waves, which may lie higher, or in a gap. Without that field a gap among the optical bands can also close, and a mode in it then isn't listed.", "local_modes": [{"r²SCAN_wavenumber_cm⁻¹": 1848, "degeneracy": 1, "lies": "136% above the host's phonon bands", "shares_of_its_kinetic_energy": {"H#1": 0.99}, "moves_for_a_longest_of_1": {"H#1": "-0.25 -0.93 -0.26"}, "changes_of_bonds_with_those_moves": {"H#1–Ta#2": -1.0, "H#1–O#3": 1.01, "H#1–Hf#4": 0.43, "H#1–O#5": -0.42, "H#1–Zr#6": 0.41, "H#1–O#7": -0.44, "H#1–O#8": -0.53}, "isotopes_in_r²SCAN": [{"change": "D in place of H at H#1", "wavenumber_cm⁻¹": 1314, "shift_cm⁻¹": -533.2, "ratio_of_H's_to_D's": 1.406}], "by_method_cm⁻¹": {"r²SCAN": 1848, "HSE06": 1836, "PBEsol": 1797, "RPBE": 1842}, "methods'_range_as_%_of_their_mean": 2.8}, {"r²SCAN_wavenumber_cm⁻¹": 1347, "degeneracy": 1, "lies": "72% above the host's phonon bands", "shares_of_its_kinetic_energy": {"H#1": 0.96}, "moves_for_a_longest_of_1": {"H#1": "0.34 0.16 -0.93"}, "changes_of_bonds_with_those_moves": {"H#1–Hf#4": -0.62, "H#1–O#5": 0.9, "H#1–Zr#6": 0.88, "H#1–O#7": -0.88, "H#1–O#8": -0.36}, "isotopes_in_r²SCAN": [{"change": "D in place of H at H#1", "wavenumber_cm⁻¹": 976, "shift_cm⁻¹": -371.4, "ratio_of_H's_to_D's": 1.381}], "by_method_cm⁻¹": {"r²SCAN": 1347, "HSE06": 1348, "PBEsol": 1300, "RPBE": 1312}, "methods'_range_as_%_of_their_mean": 3.6}, {"r²SCAN_wavenumber_cm⁻¹": 850, "degeneracy": 1, "lies": "8% above the host's phonon bands", "shares_of_its_kinetic_energy": {"H#1": 0.88, "O#8": 0.04, "O#7": 0.04}, "moves_for_a_longest_of_1": {"H#1": "0.90 -0.32 0.31", "O#7": "-0.01 0.03 0.04", "O#8": "-0.03 -0.02 -0.04"}, "changes_of_bonds_with_those_moves": {"H#1–Ta#2": -0.11, "H#1–O#3": -0.1, "H#1–Hf#4": -0.63, "H#1–O#5": -0.3, "H#1–Zr#6": 0.22, "H#1–O#7": -0.32, "H#1–O#8": 0.84}, "isotopes_in_r²SCAN": [{"change": "D in place of H at H#1", "no_value": "It then mixes with other modes, or no longer counts as local."}], "by_method_cm⁻¹": {"r²SCAN": 850, "HSE06": 856, "PBEsol": 806, "RPBE": 822}, "methods'_range_as_%_of_their_mean": 6.0}], "light_atoms_in_r²SCAN": [{"atom": "H#1", "neighbours_Å": {"Ta#2": 1.791, "O#3": 2.09, "Hf#4": 2.101, "O#5": 2.123, "Zr#6": 2.15, "O#7": 2.211, "O#8": 2.225}, "principal_axes": [{"axis": "0.25 0.93 0.25", "force_constant_eV/Å²": 12.5, "own_wavenumber_cm⁻¹": 1839, "quartiles_cm⁻¹": [1850, 1850, 1850]}, {"axis": "0.33 0.16 -0.93", "force_constant_eV/Å²": 6.5, "own_wavenumber_cm⁻¹": 1325, "quartiles_cm⁻¹": [1350, 1350, 1350]}, {"axis": "0.91 -0.31 0.27", "force_constant_eV/Å²": 2.49, "own_wavenumber_cm⁻¹": 819, "quartiles_cm⁻¹": [850, 850, 850]}], "harmonic_zero_point_energy_saved_by_D_meV": 72}], "bonds_by_method_Å": {"H#1–Ta#2": {"r²SCAN": 1.791, "HSE06": 1.794, "PBEsol": 1.803, "RPBE": 1.793}}, "host_crystal": {"primitive_cell_Å": ["0.0000 5.0511 0.0000", "-0.0077 0.0000 5.0781", "5.2654 0.0000 -0.0080"], "supercell_matrices": {"96 sites": [[0, 0, 2], [1, 2, 0], [-2, 0, 1]]}}, "run_times": ["r²SCAN relaxation, force constants and local modes, in VASP, in the small cell (97 atoms): 3,058 s on 16 vCPUs (AMD EPYC).", "HSE06 relaxation and displacements, in VASP, in the small cell (97 atoms): 8,774 s on 32 vCPUs (AMD EPYC).", "PBEsol relaxation and displacements, in VASP, in the small cell (97 atoms): 1,432 s on 16 vCPUs (AMD EPYC).", "RPBE relaxation and displacements, in VASP, in the small cell (97 atoms): 1,222 s on 16 vCPUs (AMD EPYC).", "r²SCAN single point at another spin, in VASP, in the small cell (97 atoms): 459 s on 16 vCPUs (AMD EPYC)."]}